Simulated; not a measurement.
{"series": "Pairs of Li on a site of Al with a defect on a site of Al in wurtzite AlN, at the charge -1", "what_changes": "the partner", "about": "These values are gathered from the members' own records, and the series may have further members that aren't given here. A pair of members is compared in the methods that have both. The methods disagree on it if two put it in opposite orders, each by more than any stated margin, and it's otherwise too close to tell if one is within that margin. Signs are counted likewise. A percentage is null where the mean size is within the margin. Agreement between methods doesn't show that they're right.", "quantities": [{"quantity": "the relaxation volume with the Fermi level tied to the valence band's edge, in Å³", "methods_and_checks": ["Plane-wave PAW DFT, from supercells' stresses, with each method on its own lattice. Against measurements, and as a share of their mean size, HSE06 missed the volumes of 12 dopants in Si, Ge, GaAs and diamond by 20% on average, the pressure shifts of 16 levels in Si, Ge, GaAs and InP by 19%, and the traceless dipoles of 6 defects in Si and diamond by 26%, with every clear sign right. Most of those levels' shifts are largely the band's own. No other host was checked, and so no oxide or nitride."], "members": [{"member": "B on a site of Al", "HSE06": -6.0, "DD-r²SCAN": -5.7, "r²SCAN": -6.1}, {"member": "Be on a site of Al", "HSE06": -0.1, "DD-r²SCAN": 0.1, "r²SCAN": -0.6}, {"member": "Ge on a site of Al", "HSE06": 3.4, "DD-r²SCAN": 3.2, "r²SCAN": 3.3}, {"member": "Hf on a site of Al", "HSE06": 9.7, "DD-r²SCAN": 9.7, "r²SCAN": 9.6}, {"member": "Li on a site of Al", "HSE06": 9.0, "DD-r²SCAN": 8.8, "r²SCAN": 8.8}, {"member": "Mg on a site of Al", "HSE06": 9.2, "DD-r²SCAN": 9.1, "r²SCAN": 8.7}, {"member": "Si on a site of Al", "HSE06": -0.5, "DD-r²SCAN": -0.5, "r²SCAN": -0.6}, {"member": "Ti on a site of Al", "HSE06": 5.1, "DD-r²SCAN": 5.2, "r²SCAN": 5.2}, {"member": "Y on a site of Al", "HSE06": 14.3, "DD-r²SCAN": 14.4, "r²SCAN": 14.2}, {"member": "Zn on a site of Al", "HSE06": 8.2, "DD-r²SCAN": 8.1, "r²SCAN": 7.3}], "agreement": {"margin": 0.7, "all methods": {"on_each_member's_sign": {"agree": 8, "disagree": 0, "too_close_to_tell": 2}, "on_each_pair's_order": {"agree": 40, "disagree": 0, "too_close_to_tell": 5}}, "DD-r²SCAN against HSE06": {"on_each_member's_sign": {"agree": 8, "disagree": 0, "too_close_to_tell": 2}, "on_each_pair's_order": {"agree": 40, "disagree": 0, "too_close_to_tell": 5}, "mean_difference": 0.01, "mean_absolute_difference_as_percent_of_the_mean_size": 2.0, "mean_absolute_difference_in_changes_between_members_as_percent_of_their_mean_size": 2.8}, "r²SCAN against HSE06": {"on_each_member's_sign": {"agree": 8, "disagree": 0, "too_close_to_tell": 2}, "on_each_pair's_order": {"agree": 41, "disagree": 0, "too_close_to_tell": 4}, "mean_difference": -0.25, "mean_absolute_difference_as_percent_of_the_mean_size": 4.1, "mean_absolute_difference_in_changes_between_members_as_percent_of_their_mean_size": 4.4}}}]}